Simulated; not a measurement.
{"material": "P-3m1 La₂O₃(0001) on P-3m1 CaCd₂As₂(0001)", "family": "junctions of semiconductors and insulators", "design": {"substrate": "CaCd2As2", "film": "La2O3", "fit": 1}, "method": "One abrupt interface between two stoichiometric slabs in vacuum, at 0 K, with the film strained to the substrate. Indices are on the axes of each space group's standard setting. Each crystal was relaxed beforehand in r²SCAN+rVV10 in VASP. The learned potential PET-MAD ranked its faces and endings, and with D3 chose the arrangement, and but for magnetic metals and some other magnets set the film's thinning and inner displacements and each slab's far face, which DFT holds as they are. r²SCAN+rVV10 in our DFT code (PAW, 480 eV, dipole correction) relaxed up to 6 Å on each side of the interface, and the same atoms of each slab alone, for up to three pairs of endings. The values are those of the pair with the highest work of separation less the cost of its two cuts, which is the potential's less what the bare slabs gain in DFT. Band edges are those of the unstrained bulk crystals in HSE06, plus any spin–orbit shift from r²SCAN in VASP, lined up by the atoms' potentials in each slab's middle, and followed to the interface along any field there.", "check_against_measurements": {"summary": "The valence offsets were compared with published measurements on 103 pairs, whatever face was measured, and the conduction offsets on 40, many of them derived from measured gaps. They were 0.91 and 0.93 eV off (root mean square). Half of the valence offsets were within 0.38 eV, but 19 missed by over 1 eV, and the worst by 3.9 eV. Sorted afterwards, those with a face that is said to be made neutral by a partly filled plane, or with a warning of a field, did no better than predicting no change, and those with a gap of over 6 eV were about 1.2 eV off. The work and the dipole are unchecked. About a fifth of the library was added after this comparison: most of its magnets, ordered alloys and semimetals, every crystal of over 24 atoms, and those with Pr, Nd or a noble gas.", "properties": {"valence offset": {"bar": "missed, with a mean error in a change of 0.92 eV, against a bar of 0.35 and 1.76 for predicting no change", "least_change_taken_as_resolved": "0.95 eV"}, "conduction offset": {"bar": "missed, with a mean error in a change of 0.70 eV, against a bar of 0.35 and 1.42 for predicting no change", "least_change_taken_as_resolved": "0.95 eV"}}}, "warnings": ["Nothing tests how far the two crystals would react in time, or whether this interface could be grown. Other faces, endings or oxygen contents can give very different values."], "substrate": {"formula": "CaCd2As2", "space_group": "P-3m1", "lattice_lengths_A": [4.398, 4.398, 7.155], "face": "(0001)", "cells_in_the_ending": 1, "outer_planes_before_relaxing": "Cd, As at 0.9 Å, Ca at 2.6 Å", "on_the_relaxed_bare_face": "each element's outermost atom lies at a depth of 0.0 Å for Cd, 0.6 Å for As and 2.4 Å for Ca", "hse06_gap_eV": 0.91, "r2scan_rvv10_gap_without_spin_orbit_coupling_eV": 0.77, "spin_orbit_coupling_included": true, "bare_ionisation_energy_eV": 4.22, "bare_electron_affinity_eV": 3.32}, "film": {"formula": "La2O3", "space_group": "P-3m1", "lattice_lengths_A": [3.924, 3.924, 6.077], "face": "(0001)", "cells_in_the_ending": 1, "outer_planes_before_relaxing": "O, La at 0.7 Å, O at 2.1 Å", "on_the_relaxed_bare_face": "each element's outermost atom lies at a depth of 0.0 Å for O and 0.7 Å for La", "note": "The lattice lengths are the unstrained crystal's, and the bare levels the strained film's.", "hse06_gap_eV": 5.27, "r2scan_rvv10_gap_without_spin_orbit_coupling_eV": 4.18, "spin_orbit_coupling_included": true, "bare_ionisation_energy_eV": 6.71, "bare_electron_affinity_eV": 1.43}, "fit": "4 cells of La₂O₃(0001) on 3 of CaCd₂As₂(0001), with [2-1-10] along [1-100], in 50.2 Å² and 120 atoms; the film is strained by −2.9% and −2.9% in the plane and +3.8% along its normal", "values": {"valence_offset_eV": -3.13, "conduction_offset_eV": 1.23, "work_of_separation_J_per_m2": 0.55, "shortest_distance_across_A": 2.43, "interface_dipole_eV": -0.65, "alignment": "straddling (type I), with the lower conduction edge in CaCd₂As₂ and the higher valence edge in CaCd₂As₂"}, "standard_errors": {}, "definitions": {"valence_offset_eV": "The film's valence edge less the substrate's.", "conduction_offset_eV": "The film's conduction edge less the substrate's.", "work_of_separation_J_per_m2": "The energy to part the interface into two relaxed slabs, with the film still strained.", "shortest_distance_across_A": "The shortest distance between an atom of the substrate and one of the film.", "interface_dipole_eV": "How far joining raises the film's levels against the substrate's, from where a common vacuum level puts them."}, "search": ["the learned potential PET-MAD, with D3's dispersion, relaxed 32 placings, and has a work of separation of 0.66 J/m² for this one", "CaCd₂As₂ ends, before relaxing and in one cell of its face, in Cd, As at 0.9 Å, Ca at 2.6 Å", "La₂O₃ ends, before relaxing and in one cell of its face, in O, La at 0.7 Å, O at 2.1 Å"], "other_endings": [], "bonding": "shortest distance across 2.43 Å (O–Cd, the film's atom first); contacts within 1.17 times their covalent radii and 0.7 Å of both atoms' shortest: O–Cd 6.0 per nm² at 2.43 Å, La–As 6.0 per nm² at 3.75–3.76 Å", "structure": {"cell_A": [[0.0, 7.617, 0.0], [-6.597, -3.808, 0.0], [0.0, 0.0, 60.48]], "symbols": "Cd As Ca As Cd Cd As Ca As Cd Cd As Ca As Cd Cd As Ca As Cd Cd As Ca As Cd Cd As Ca As Cd Cd As Ca As Cd Cd As Ca As Cd Cd As Ca As Cd Cd As Ca As Cd Cd As Ca As Cd Cd As Ca As Cd O La O La O O La O La O O La O La O O La O La O O La O La O O La O La O O La O La O O La O La O O La O La O O La O La O O La O La O O La O La O", "substrate_atoms": 60, "positions_from_the_learned_potential_A": [[-2.2, 1.27, 7.39], [-4.4, 2.54, 7.96], [-4.4, 0.0, 9.77], [-2.2, 1.27, 11.45], [-4.4, 2.54, 12.36], [-2.2, 1.27, 14.26], [-4.4, 2.54, 15.2], [-4.4, 0.0, 16.89], [-2.2, 1.27, 18.58], [-4.4, 2.54, 19.51], [-2.2, 1.27, 21.42], [-4.4, 2.54, 22.36], [-4.4, 0.0, 24.04], [-2.2, 1.27, 25.73], [-4.4, 2.54, 26.67], [-2.2, 1.27, 28.57], [-4.41, 2.54, 29.48], [-4.4, 0.0, 31.19], [-2.27, 1.38, 32.94], [-4.58, 2.56, 33.62], [-4.4, -2.54, 7.39], [-0.0, 2.54, 7.96], [-6.59, -3.8, 9.77], [-4.4, -2.54, 11.45], [0.0, 2.54, 12.36], [-4.4, -2.54, 14.26], [0.0, 2.54, 15.2], [0.0, 0.0, 16.89], [-4.4, -2.54, 18.58], [0.0, 2.54, 19.51], [-4.4, -2.54, 21.42], [0.0, 2.54, 22.36], [0.0, 0.0, 24.04], [-4.4, -2.54, 25.73], [0.0, 2.54, 26.67], [-4.4, -2.54, 28.57], [-6.59, -1.27, 29.48], [-0.0, 0.0, 31.15], [-4.26, 5.08, 32.94], [-6.52, -1.45, 33.62], [-0.0, 5.08, 7.39], [-2.2, -1.27, 7.96], [-2.2, 3.81, 9.77], [-0.0, 5.08, 11.45], [-2.2, 6.35, 12.36], [0.0, 5.08, 14.26], [-2.2, 6.35, 15.2], [-2.2, 3.81, 16.89], [0.0, 5.08, 18.58], [-2.2, 6.35, 19.51], [0.0, 5.08, 21.42], [-2.2, 6.35, 22.36], [-2.2, 3.81, 24.04], [0.0, 5.08, 25.73], [-2.2, 6.35, 26.67], [0.0, 5.08, 28.57], [-2.2, -1.26, 29.48], [-2.2, 3.81, 31.16], [-0.07, 4.96, 32.95], [-2.08, -1.12, 33.62], [-3.3, 1.91, 53.09], [-2.2, 0.01, 52.39], [-4.39, 0.01, 50.81], [-3.3, 1.91, 49.26], [-2.2, 0.01, 48.54], [-3.3, 1.91, 46.77], [-2.2, 0.01, 46.06], [-4.39, 0.0, 44.51], [-3.3, 1.91, 42.95], [-2.2, 0.01, 42.25], [-3.28, 1.92, 40.45], [-2.19, -0.01, 39.77], [-4.38, 0.01, 38.04], [-3.08, 1.75, 36.56], [-2.14, -0.33, 35.87], [-3.3, -1.9, 53.09], [-2.2, 3.81, 52.39], [-4.39, 3.82, 50.81], [-3.3, -1.9, 49.26], [-2.2, 3.81, 48.54], [-3.3, -1.9, 46.77], [-2.2, 3.82, 46.06], [-4.39, 3.81, 44.51], [-3.3, -1.9, 42.95], [-2.2, 3.81, 42.25], [-3.3, 5.7, 40.45], [-2.2, 3.81, 39.73], [-4.52, 3.97, 38.23], [-3.54, -2.0, 36.56], [-2.2, 3.81, 36.21], [-6.59, 0.01, 53.09], [-5.5, -1.9, 52.39], [-1.09, 1.91, 50.81], [-6.6, 0.0, 49.26], [-5.49, -1.9, 48.54], [-6.59, 0.01, 46.77], [-5.49, -1.9, 46.06], [-1.1, 1.91, 44.51], [-6.59, 0.01, 42.95], [-5.5, -1.9, 42.25], [-0.02, 3.83, 40.45], [-5.51, -1.9, 39.78], [-1.17, 1.73, 38.23], [-6.57, 0.28, 36.55], [-5.81, -1.77, 35.87], [-6.59, -3.8, 53.09], [-5.5, 1.91, 52.39], [-1.09, 5.72, 50.81], [-6.6, -3.8, 49.26], [-5.49, 1.91, 48.54], [-6.59, -3.8, 46.77], [-5.49, 1.91, 46.06], [-1.1, 5.72, 44.51], [-6.59, -3.8, 42.95], [-5.5, 1.91, 42.25], [-6.6, -3.8, 40.51], [-5.5, 1.93, 39.78], [-0.91, 5.75, 38.23], [-6.59, -3.8, 36.72], [-5.23, 2.13, 35.87]], "relaxed_positions_A": [[-2.2, 1.27, 7.39], [-4.4, 2.54, 7.96], [-4.4, 0.0, 9.77], [-2.2, 1.27, 11.45], [-4.4, 2.54, 12.36], [-2.2, 1.27, 14.26], [-4.4, 2.54, 15.2], [-4.4, 0.0, 16.89], [-2.2, 1.27, 18.58], [-4.4, 2.54, 19.51], [-2.2, 1.27, 21.42], [-4.4, 2.54, 22.36], [-4.4, 0.0, 24.04], [-2.2, 1.27, 25.73], [-4.4, 2.54, 26.67], [-2.2, 1.27, 28.57], [-4.4, 2.54, 29.5], [-4.4, 0.0, 31.2], [-2.25, 1.39, 32.96], [-4.56, 2.54, 33.63], [-4.4, -2.54, 7.39], [-0.0, 2.54, 7.96], [-6.59, -3.8, 9.77], [-4.4, -2.54, 11.45], [0.0, 2.54, 12.36], [-4.4, -2.54, 14.26], [0.0, 2.54, 15.2], [0.0, 0.0, 16.89], [-4.4, -2.54, 18.58], [0.0, 2.54, 19.51], [-4.4, -2.54, 21.42], [0.0, 2.54, 22.36], [0.0, 0.0, 24.04], [-4.4, -2.54, 25.73], [0.0, 2.54, 26.67], [-4.4, -2.54, 28.57], [-6.59, -1.27, 29.5], [0.0, 0.0, 31.17], [-4.27, 5.07, 32.96], [-6.52, -1.42, 33.63], [-0.0, 5.08, 7.39], [-2.2, -1.27, 7.96], [-2.2, 3.81, 9.77], [-0.0, 5.08, 11.45], [-2.2, 6.35, 12.36], [0.0, 5.08, 14.26], [-2.2, 6.35, 15.2], [-2.2, 3.81, 16.89], [0.0, 5.08, 18.58], [-2.2, 6.35, 19.51], [0.0, 5.08, 21.42], [-2.2, 6.35, 22.36], [-2.2, 3.81, 24.04], [0.0, 5.08, 25.73], [-2.2, 6.35, 26.67], [0.0, 5.08, 28.57], [-2.2, -1.26, 29.5], [-2.2, 3.81, 31.16], [-0.07, 4.97, 32.96], [-2.11, -1.13, 33.63], [-3.3, 1.91, 53.13], [-2.2, 0.0, 52.43], [-4.39, 0.01, 50.85], [-3.3, 1.91, 49.3], [-2.2, 0.0, 48.58], [-3.3, 1.91, 46.81], [-2.2, 0.01, 46.1], [-4.39, 0.0, 44.55], [-3.3, 1.91, 42.99], [-2.2, 0.0, 42.29], [-3.28, 1.92, 40.48], [-2.19, -0.01, 39.8], [-4.39, 0.01, 38.11], [-3.09, 1.76, 36.6], [-2.15, -0.32, 35.93], [-3.3, -1.9, 53.13], [-2.2, 3.81, 52.43], [-4.39, 3.82, 50.85], [-3.3, -1.9, 49.3], [-2.2, 3.81, 48.58], [-3.3, -1.9, 46.81], [-2.2, 3.81, 46.1], [-4.39, 3.81, 44.55], [-3.3, -1.9, 42.99], [-2.2, 3.81, 42.29], [-3.3, 5.69, 40.48], [-2.2, 3.81, 39.73], [-4.52, 3.95, 38.27], [-3.53, -2.0, 36.6], [-2.2, 3.81, 36.29], [-6.59, 0.0, 53.13], [-5.5, -1.9, 52.43], [-1.09, 1.91, 50.85], [-6.6, 0.0, 49.3], [-5.5, -1.9, 48.58], [-6.59, 0.0, 46.81], [-5.49, -1.9, 46.1], [-1.1, 1.91, 44.55], [-6.6, 0.0, 42.99], [-5.5, -1.9, 42.29], [-0.02, 3.82, 40.48], [-5.51, -1.9, 39.8], [-1.15, 1.74, 38.27], [-6.57, 0.26, 36.59], [-5.8, -1.77, 35.93], [-6.59, -3.8, 53.13], [-5.5, 1.91, 52.43], [-1.09, 5.72, 50.85], [-6.6, -3.8, 49.3], [-5.5, 1.91, 48.58], [-6.59, -3.8, 46.81], [-5.49, 1.91, 46.1], [-1.1, 5.72, 44.55], [-6.6, -3.8, 42.99], [-5.5, 1.91, 42.29], [-6.6, -3.8, 40.54], [-5.49, 1.93, 39.8], [-0.92, 5.76, 38.27], [-6.59, -3.8, 36.74], [-5.24, 2.11, 35.93]], "largest_force_eV_per_A": 0.061}, "notes_on_the_results": {"warnings": ["In the slab of La₂O₃, the elements' potentials have shifted from the bulk's by amounts that differ by 0.30 eV, and their mean places its edges."]}, "run_times": ["structure search with the learned potential PET-MAD and D3 (120 atoms): 202 s on 16 vCPUs (AMD EPYC).", "r²SCAN+rVV10 potentials and edges of a bulk crystal in our DFT code, 2 runs (5 atoms): 4 to 6 s each on 16 vCPUs (AMD EPYC).", "HSE06 band edges of a bulk crystal in our DFT code, 2 runs (5 atoms): 7 to 9 s each on 16 vCPUs (AMD EPYC).", "r²SCAN+rVV10 relaxation of a slab in our DFT code, 3 runs (60 to 120 atoms): 77 to 1,283 s each on 16 vCPUs (AMD EPYC, Intel Xeon).", "r²SCAN+rVV10 single point of a slab in our DFT code, 3 runs (60 to 120 atoms): 18 to 400 s each on 16 vCPUs (AMD EPYC)."]}